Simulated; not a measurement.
{"property": "nucleation of a metal on a surface: a small cluster, flat against heaped", "metal": "Co", "atoms": 4, "substrate": "α-cristobalite SiO₂(101) with 4.9 Si–H per nm²", "series": ["Co clusters on α-cristobalite SiO₂(101) with 4.9 Si–H per nm², by the number of atoms", "Clusters of 4 atoms on α-cristobalite SiO₂(101) with 4.9 Si–H per nm², by the metal", "Clusters of 4 Co atoms, by the substrate"], "slab": "The slab was cut from the bulk crystal, with two sheets of tetrahedra. Its lowest layers are held at the bulk's places, and their cut bonds are capped with H. Its top was annealed with the learned potential PET-MAD-S 1.6, and r²SCAN+rVV10 then chose among several forms. Its cell has 104 atoms.", "method": "Plane-wave PAW DFT, with a dipole correction, a 2×2 k-mesh and 0.03 eV of Gaussian smearing, from which the energies are extrapolated to none. r²SCAN+rVV10 (cutoff 570 eV) chose the structures. PBEsol (510 eV) and rev-vdW-DF2 (510 eV) relaxed those again wherever they give a value, with no wider search. All are on r²SCAN+rVV10's lattice. HSE06+D3(BJ) (510 eV) gives single points on r²SCAN+rVV10's structures. In the DFT code each final energy had a search for lower electronic states with collinear spins, which doesn't try every magnetic order. There is no spin–orbit, zero-point or thermal term, and no vibrations were calculated. The free atom is in each method's lowest state, which needn't be the real atom's.", "search": "The learned potentials PET-MAD-S v1.6.0 and PET-OMat-S v1.0.0 (with D3) and a third one relaxed 486 random, grown and altered starts, and any that split or came within 4.3 Å of its periodic image was dropped. r²SCAN+rVV10 at 450 eV on a 1×1 k-mesh shifted off Γ began to relax 20 of their low structures, and went on with 8, of which 3 had the full settings. A potential also chose some of the relaxations' steps, but every structure here ends on DFT's own forces (at most 0.06 eV/Å, or 0.08 in the other relaxed methods).", "definitions": "A cluster is heaped if an atom sits on top of others, or stands over 1.2 Å above one and clearly further from the slab, so an upright one counts. Any other is called flat, and can be tilted, puckered or even three-dimensional. Either may be a saddle. One under which a bond of the slab has parted counts apart, as reacted. Reactions, alloying and defects weren't searched for. But for their difference, the energies are of the lower of flat and heaped, and a positive binding is a gain.", "known_errors": "This method missed our own marks against measurements. In r²SCAN+rVV10, dimers' binding on metals had a median error of 47% (0.09 eV; always guessing the measured median gives 34%), too strong in 6 of 14, with the right sign in 10 of 11 changes over 0.1 eV. Lone atoms' binding, nearly all on metals, had a median error of 26% (0.53 eV; always guessing the measured median gives 15%), too strong in 21 of 26, with the right sign in 48 of 62 changes over 0.1 eV. Whether the flat cluster of six is the lower gave the observed wetting in 50 of 59 pairs, and wrongly said 'wets' in 9 and 'does not wet' in 0, while guessing that metals alone are wetted gets 50. No nitride, silica or passivated face was among these. A search of twice the effort from another seed, on 25 random pairs of this sort, ended over 0.1 eV lower for 8 of 129 structures and as much higher for 1 (by at most 1.2 eV, or 11% of that one's binding against free atoms). It found 6 forms that the first hadn't, and missed 3. With a denser mesh (and a metal one layer thicker) or a wider sheet, the binding per atom of 12 clusters of four against free atoms moved by at most 0.09 eV (2%). Heaped less flat moved by at most 0.11 eV (10% of its mean size), but for one case whose new search missed the lowest heap, by 2.0 eV.", "doubts": ["Some of these results are doubtful; see the notes after them."], "energies_eV": {"binding per atom, against lone adatoms": {"r²SCAN+rVV10": 1.94, "HSE06+D3(BJ)": 1.48}, "binding of the last atom, against a lone adatom": {"r²SCAN+rVV10": 2.95}, "energy per atom over the bulk metal": {"r²SCAN+rVV10": 2.51}, "binding per atom, against free atoms": {"r²SCAN+rVV10": 2.38, "HSE06+D3(BJ)": 1.55}, "binding against two clusters, of 2 and 2 atoms": {"r²SCAN+rVV10": 3.14, "HSE06+D3(BJ)": 2.21}}, "agreement_on_the_sign": {"binding per atom, against lone adatoms": "all 2 methods agree"}, "changes_of_form": ["In PBEsol the heaped cluster reacted with the surface.", "In rev-vdW-DF2 the heaped cluster reacted with the surface."], "forms_not_found": {"flat": "Of the flat structures that r²SCAN+rVV10 followed, 4 became heaped and 3 reacted with the surface."}, "reacted_over_the_lowest_intact_in_r²SCAN+rVV10_eV": -0.8, "structures_in_r²SCAN+rVV10": {"surface_cell_ang": [[12.86, 0.0], [-2.05, 12.69]], "heaped": {"shape": "three-dimensional", "raised_atoms": 1, "distances_between_neighbours_ang": [2.23, 2.3, 2.34, 2.36, 2.4, 2.4], "each_atom's_nearest_in_the_slab_ang": ["H 1.55, Si 2.17", "H 3.11", "H 1.83, O 2.03", "H 1.53, Si 2.29"], "heights_over_the_clean_slab's_highest_atom_but_H_ang": [2.02, 3.42, 1.28, 1.74], "largest_move_of_a_slab_atom_but_H_ang": 0.26, "bader_charge_e": 0.22, "atoms'_Hirshfeld_moments_muB": [1.4, 1.9, 1.6, 1.6], "moment_of_the_cell_muB": 6.0, "highest_filled_and_lowest_empty_level_on_the_mesh_from_the_vacuum_eV": [-3.91, -3.1], "binding_within_the_cluster_lifted_off_and_frozen_eV": 7.09, "binding_of_that_frozen_cluster_to_the_slab_eV": 2.43, "distance_to_its_periodic_image_ang": 10.5, "atoms_from_its_middle_ang": ["Co 1.35 -0.63 -0.10", "Co -0.25 0.49 1.30", "Co -0.09 1.09 -0.83", "Co -1.02 -0.95 -0.37"], "nearest_slab_atoms_ang": ["H -2.19 -1.80 -0.88", "H 2.67 -1.10 -0.75", "H -1.43 2.34 -0.91", "O 0.90 1.03 -2.61", "Si 2.15 0.02 -2.01", "Si -1.56 -1.66 -2.48", "Si -1.47 3.10 -2.24", "Si -0.30 0.84 -3.70", "O -1.35 2.05 -3.46", "O -0.71 -3.04 -2.71", "O -1.02 -0.59 -3.61", "O 3.45 1.02 -2.05", "O 2.38 -1.07 -3.23", "O -0.25 4.16 -2.14"]}, "reacted": {"shape": "three-dimensional", "distances_between_neighbours_ang": [2.16, 2.17, 2.29, 2.31, 2.51], "each_atom's_nearest_in_the_slab_ang": ["H 1.74, H 1.76, O 2.08", "H 1.52, Si 2.16", "H 1.76, Si 2.25", "O 2.05"], "heights_over_the_clean_slab's_highest_atom_but_H_ang": [1.36, 1.96, 1.65, 0.7], "slab_bonds_parted": {"H–Si": 2}, "largest_move_of_a_slab_atom_but_H_ang": 0.25, "bader_charge_e": 0.67, "atoms'_Hirshfeld_moments_muB": [1.5, 1.1, 1.6, 2.0], "moment_of_the_cell_muB": 6.0, "highest_filled_and_lowest_empty_level_on_the_mesh_from_the_vacuum_eV": [-4.13, -3.25], "distance_to_its_periodic_image_ang": 9.6, "atoms_from_its_middle_ang": ["Co 1.72 0.09 -0.06", "Co -0.19 1.25 0.55", "Co 0.02 -1.23 0.23", "Co -1.55 -0.10 -0.72"], "nearest_slab_atoms_ang": ["H -0.61 2.71 0.43", "H 0.72 -0.08 1.36", "H 3.19 -0.87 0.00", "O -3.16 -0.48 -1.92", "O 2.34 0.39 -2.02", "Si -0.18 2.41 -1.28", "Si -0.26 -2.23 -1.77", "Si 3.55 -0.56 -1.48", "O -0.06 1.36 -2.59", "H -4.06 1.42 -0.57", "Si -4.08 0.89 -1.95", "Si 1.01 0.22 -2.99", "O -1.75 -2.64 -2.42", "Si -3.24 -2.07 -2.44", "O 1.10 3.43 -1.41", "O 0.41 -1.27 -2.96", "O 0.57 -3.65 -1.96", "O -1.48 3.30 -1.79"]}}, "states_in_HSE06+D3(BJ)": {"heaped": {"moment_of_the_cell_muB": 6.0, "highest_filled_and_lowest_empty_level_on_the_mesh_from_the_vacuum_eV": [-4.58, -2.73]}, "clean slab": {"band_edges_from_the_vacuum_on_a_2x2_mesh_through_Gamma_eV": [-8.93, -0.38]}}, "lone_adatom": {"binding_against_the_free_atom_eV": {"r²SCAN+rVV10": 0.44, "PBEsol": 0.42, "rev-vdW-DF2": 0.2, "HSE06+D3(BJ)": 0.06}, "in_r²SCAN+rVV10": {"each_atom's_nearest_in_the_slab_ang": ["O 2.29, O 2.49"], "heights_over_the_clean_slab's_highest_atom_but_H_ang": [1.13], "largest_move_of_a_slab_atom_but_H_ang": 0.17, "bader_charge_e": 0.11, "atoms'_Hirshfeld_moments_muB": [2.7], "moment_of_the_cell_muB": 3.0, "highest_filled_and_lowest_empty_level_on_the_mesh_from_the_vacuum_eV": [-3.62, -2.09]}}, "free_atom's_unpaired_electrons": {"r²SCAN+rVV10": 3.0, "PBEsol": 3.0, "rev-vdW-DF2": 3.0, "HSE06+D3(BJ)": 3.0}, "bulk_metal_cohesive_energy_eV": {"r²SCAN+rVV10": 4.89, "PBEsol": 5.82, "rev-vdW-DF2": 5.17}, "fcc_Co_over_the_hcp_that_is_the_reference_eV": {"r²SCAN+rVV10": -0.04, "PBEsol": 0.02, "rev-vdW-DF2": 0.02}, "clean_slab_in_r²SCAN+rVV10": {"band_edges_from_the_vacuum_on_a_2x2_mesh_through_Gamma_eV": [-8.14, -0.75]}, "other_runs": "Those of the lone adatom, the clean slab and the other references are in this pair's record of two atoms, and each smaller cluster's in its own.", "notes_on_the_results": {"doubts": ["With 1, 2, 3 and 4 Co a reacted structure lies lower in r²SCAN+rVV10, so the intact ones that the energies use are only metastable.", "The program questioned the state or energy of the lone adatom in HSE06+D3(BJ) (dispersion_reference_change) and the heaped cluster in HSE06+D3(BJ) (dispersion_reference_change)."]}, "run_times": ["relaxations with a learned potential, and not DFT, 5 runs (108 atoms): 1 to 24 s each on one shared H100.", "search for a cluster's structures on the learned potential PET-MAD-S v1.6.0 (108 atoms): 1,262 s on 8 vCPUs (AMD EPYC).", "search for a cluster's structures on the learned potential PET-OMat-S v1.0.0 (108 atoms): 650 s on 8 vCPUs (AMD EPYC).", "r²SCAN+rVV10 points of a first look at a cluster, in the DFT code, 10 runs (108 atoms): 143 to 475 s each on 8 vCPUs (AMD EPYC, AMD EPYC 9755, Intel Xeon).", "r²SCAN+rVV10 points of a first look at a cluster (first steps chosen on PET-OMat-S v1.0.0, corrected to them), in the DFT code, 6 runs (108 atoms): 378 to 631 s each on 8 vCPUs (AMD EPYC, AMD EPYC 9755, Intel Xeon).", "r²SCAN+rVV10 points of a first look at a cluster (first steps chosen on PET-MAD-S v1.6.0, corrected to them), in the DFT code, 4 runs (108 atoms): 139 to 385 s each on 8 vCPUs (AMD EPYC, AMD EPYC 9755, Intel Xeon).", "r²SCAN+rVV10 points that relax a cluster (first steps chosen on PET-OMat-S v1.0.0, corrected to them), in the DFT code, 2 runs (108 atoms): 2,408 to 2,725 s each on 8 vCPUs (Intel Xeon).", "r²SCAN+rVV10 points that relax a cluster, in the DFT code, 5 runs (108 atoms): 435 to 2,732 s each on 8 vCPUs (AMD EPYC, Intel Xeon).", "r²SCAN+rVV10 points that relax a cluster (first steps chosen on PET-MAD-S v1.6.0, corrected to them), in the DFT code (108 atoms): 3,462 s on 8 vCPUs (Intel Xeon).", "r²SCAN+rVV10 points that relax a cluster, with the search for lower states, in the DFT code, 5 runs (108 atoms): 850 to 3,089 s each on 16 vCPUs (AMD EPYC, Intel Xeon).", "PBEsol points that relax a cluster, with the search for lower states, in the DFT code (108 atoms): 521 s on 16 vCPUs (Intel Xeon).", "rev-vdW-DF2 points that relax a cluster, with the search for lower states, in the DFT code (108 atoms): 1,001 s on 16 vCPUs (Intel Xeon).", "HSE06+D3(BJ) single point of a cluster on its slab, with the search for lower states, in the DFT code (108 atoms): 203 s on one H100.", "r²SCAN+rVV10 single points of a cluster lifted off its slab, with the search for lower states, in the DFT code (4 atoms): 1,363 s on 8 vCPUs (Intel Xeon)."]}